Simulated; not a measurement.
{"series": "Selective deposition: MoO₂Cl₂ [dichlorodioxomolybdenum] on a layer of benzaldehyde on each surface", "what_changes": "the surface", "about": "These values are gathered from the members' own records, and the series may have further members that aren't given here. A pair of members is compared in the methods that have both. The methods disagree on it if two put it in opposite orders, each by more than any stated margin, and it's otherwise too close to tell if one is within that margin. Signs are counted likewise. A percentage is null where the mean size is within the margin. Agreement between methods doesn't show that they're right.", "quantities": [{"quantity": "the whole precursor's adsorption energy on the full layer, in eV", "methods_and_checks": ["Plane-wave PAW DFT on slabs in the DFT code. Learned potentials proposed the structures, r²SCAN+rVV10 converged them, and any other method is a single point on those. Energies have no zero-point terms. Each member has the fastest of its searched reactions, by transition-state theory at 250 °C and 10 Pa, so the sort can change along the series. A product can fall back until its by-product leaves, or until a further step uses it up, which is assumed to take a second. An H atom that splits off an arriving molecule on a metal is assumed not to return. The layer is one packing in a small periodic cell, on an ideal slab, and a missing molecule repeats in every cell. A real layer has a range of gaps, and boundaries and dirt, and can spread aside to make room. A co-reactant can also change it, as by hydrolysing a silane's remaining ligands. So these numbers don't say whether a real film grows. No barrier in a layer has been checked against a measurement. Forty cases on layers were searched again, from another seed and with twice the effort. In r²SCAN+rVV10, 76 bound states moved by 0.06 eV on average (5% of the binding), and three were lower by 0.2 to 0.9 eV. 126 reactions' tops moved by 0.15 eV (13% of their mean distance from the gas's level): 12 were lower by 0.2 to 1.3 eV, and 14 higher by 0.2 to 1.0. So the fastest rate at 250 °C moved over a hundredfold on 17 of 75 faces. Both searches share their potentials and their rules for sites, and can miss the same path. These are calculated steps on ideal slabs, and no forecast of whether or where a film grows, even where the methods agree. A rule that we built on such steps called 22 of 50 published cases of selective deposition rightly (44%), where always saying “no selectivity” gets 25."], "members": [{"member": "bare Mo(110)", "r²SCAN+rVV10": -2.73, "rev-vdW-DF2": -2.24, "optB88-vdW": -2.2}]}, {"quantity": "the whole precursor's adsorption energy on the layer with one molecule missing, in eV", "methods_and_checks": ["Plane-wave PAW DFT on slabs in the DFT code. Learned potentials proposed the structures, r²SCAN+rVV10 converged them, and any other method is a single point on those. Energies have no zero-point terms. Each member has the fastest of its searched reactions, by transition-state theory at 250 °C and 10 Pa, so the sort can change along the series. A product can fall back until its by-product leaves, or until a further step uses it up, which is assumed to take a second. An H atom that splits off an arriving molecule on a metal is assumed not to return. The layer is one packing in a small periodic cell, on an ideal slab, and a missing molecule repeats in every cell. A real layer has a range of gaps, and boundaries and dirt, and can spread aside to make room. A co-reactant can also change it, as by hydrolysing a silane's remaining ligands. So these numbers don't say whether a real film grows. No barrier in a layer has been checked against a measurement. Forty cases on layers were searched again, from another seed and with twice the effort. In r²SCAN+rVV10, 76 bound states moved by 0.06 eV on average (5% of the binding), and three were lower by 0.2 to 0.9 eV. 126 reactions' tops moved by 0.15 eV (13% of their mean distance from the gas's level): 12 were lower by 0.2 to 1.3 eV, and 14 higher by 0.2 to 1.0. So the fastest rate at 250 °C moved over a hundredfold on 17 of 75 faces. Both searches share their potentials and their rules for sites, and can miss the same path. These are calculated steps on ideal slabs, and no forecast of whether or where a film grows, even where the methods agree. A rule that we built on such steps called 22 of 50 published cases of selective deposition rightly (44%), where always saying “no selectivity” gets 25."], "members": [{"member": "bare Mo(110)", "r²SCAN+rVV10": -4.97, "rev-vdW-DF2": -4.43, "optB88-vdW": -4.43}]}]}